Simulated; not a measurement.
{"reaction": "IrCl3 + N2H4 → Ir(NH2NH)Cl2 + HCl", "what": "Protolysis in the gas: the NH2NH of N2H4 takes the place of Cl on Ir, and that leaves with its H.", "about": "One reaction of two uncharged molecules in the gas. The first is a precursor for atomic layer or chemical vapour deposition, a fragment of one or the product of its earlier exchanges, and the other a co-reactant, etchant, by-product or radical that it may meet. Such reactions run where doses overlap, and are only analogues of those on a surface. The reaction was listed by rule, so the same pair may react faster in another way, and its molecules may never have been made. Each is taken as a monomer, though some, such as BH3 and many of Al's, dimerise. Formulas show which atoms are joined, and no multiple bonds.", "method": {"program": "PySCF 2.15.1, in Gaussian basis sets with density fitting. Elements beyond Kr have scalar-relativistic core potentials, and lighter ones no relativity.", "search": "The learned potential OrbMol-v2 searched each molecule's shapes, conformers and spins. It sought the path from random guesses with the bonds half made, and by drawing the free molecules together, and followed each saddle down on both sides. Isomers of one complex are taken to interconvert freely.", "structures": "The lowest few forms of each molecule and the lowest path's saddles were relaxed in ωB97X-D3(BJ), in def2-TZVP with def2-SVP on C and H. So were that path's intermediates, and the reactants' complex and the deepest one where the potential binds them by over 34 kJ/mol, in one whole spin. That functional also gave the harmonic vibrations (by finite differences), the dipoles, the Mayer bond orders and the Hirshfeld charges, whose free atoms are spherical, spin-restricted Hartree–Fock ones.", "energies": "Single points on those structures in def2-TZVPD, with no counterpoise correction. ωB97M-V is the main method, and each molecule has the spin that is lowest in it. Open shells are unrestricted, and so is a singlet saddle, pair's complex or molecule with a partly filled d shell, where ωB97X-D3(BJ) finds that lower. Those states were tested for stability only in that functional, from which the others start. The d⁰ molecules of Cr, Ru and Os were tested too, unless a doubt says otherwise, but are taken as open shells only where all four functionals prefer that by 8 kJ/mol or more, since exact exchange favours it. Other singlet molecules are restricted and untested. r²SCAN has no exact exchange, and usually puts barriers too low. Spin–orbit coupling is left out, but for the levels of free O, OH and halogen atoms, which are from separate first-order PBE0 runs in our DFT code.", "CCSD(T)": "On restricted Hartree–Fock orbitals with a frozen core, in def2-TZVPP, plus MP2's change on going to def2-QZVPP. It isn't extrapolated to a complete basis. Transition metals' outer s and p shells, and the d shells of Ga to Br and In to I, are correlated in these valence bases with no counterpoise correction, which overbinds their saddles and complexes (by up to 26 kJ/mol, or 39%, in a few tests in MP2).", "thermal_terms": "Ideal gases at 1 bar, of rigid rotors with unscaled harmonic vibrations, each in one conformer. The entropy of modes under about 100 cm⁻¹ is damped by Grimme's formula. All the methods share these terms.", "rates": "Transition-state theory from the free reactants over each saddle, with Eckart's tunnelling. That is in series with their meeting, as hard spheres 5 Å across, and with the products' parting, by detailed balance with such a meeting (or for a single product, with its falling apart at kT/h). They're forward rates, in the limit of high pressure, with any complex in a steady state. An error of 10 kJ/mol changes one eightfold at 300 °C. The shared entropies' error can be tenfold too, and isn't in the spread."}, "known_errors": ["Against measurements on small molecules, ωB97M-V missed three of our five marks. Its reaction enthalpies are off by 7 kJ/mol on average (8%) in 27 cases with no transition metal, which passed, and by 20 (24%) in 14 with one, which missed. Its 16 rates of abstraction are off threefold on average, which passed. Its 12 other rates are off twentyfold, and their changes between like cases by 106%, which missed. The worst are its only two of transition metals: Ti(NMe2)4 with NH3 is ten million times too slow, for no known reason, and Fe(CO)4 with H2, which changes spin, 20,000 times too fast. Its 20 activation energies are off by 7 kJ/mol (42%), which missed. In that order CCSD(T), which lacks that Ti case, is off by 6%, 16%, elevenfold, eightfold and 21%. Four more cases have no calculated rate. Nearly all the rates are of silanes and germanes, and none is of Mo, W, Ru, Rh or Ir, nor of an exchange between centres, a silylation, an addition to an oxo or a transfer of O.", "In 47 random cases with a rate, most of them small, a separate search from other random starts gave one over ten times higher in 1 (2%), by 300,000 times, and over ten times lower in 2.", "DFT refines only the potential's lowest saddle for a stage, unless that fails. "], "molecules": {"IrCl3": {"spin": "triplet", "other_spins_over_it_kJ_mol": {"singlet": {"ωB97M-V": 14.1, "PW6B95-D3(BJ)": 18.3, "PBE0-D3(BJ)": 24.4, "r²SCAN-D4": 32.8}}, "reacting_bonds": ["Ir–Cl 2.18 Å, order 1.14"], "charges_e": ["Ir +0.28"], "dipole_D": 1.08, "symmetry_number": 2}, "N2H4": {"spin": "singlet", "reacting_bonds": ["H–N 1.02 Å, order 0.99"], "dipole_D": 2.04, "symmetry_number": 2}, "Ir(NH2NH)Cl2": {"spin": "singlet", "other_spins_over_it_kJ_mol": {"triplet": {"ωB97M-V": 28.4, "PBE0-D3(BJ)": 16.9, "r²SCAN-D4": 4.3}}, "reacting_bonds": ["Ir–N 1.97 Å, order 0.90; summed over that group's 2 donor atoms, 1.53"], "charges_e": ["Ir +0.21"], "dipole_D": 6.31, "symmetry_number": 1}, "HCl": {"spin": "singlet", "reacting_bonds": ["H–Cl 1.28 Å, order 0.99"], "dipole_D": 1.26, "symmetry_number": 1}}, "reaction_enthalpy_at_298_K_kJ_mol": {"ωB97M-V": -84.8, "PW6B95-D3(BJ)": -74.2, "PBE0-D3(BJ)": -68.7, "r²SCAN-D4": -58.2, "CCSD(T)": -89.8, "range": "31.6 kJ/mol, 42% of their mean size", "signs": "agree"}, "of_which_zero_point_kJ_mol": -6.1, "reaction_entropy_at_298_K_J_mol_K": -37.9, "ωB97M-V_reaction_free_energy_at_1_bar_kJ_mol": {"100 °C": -70.8, "200 °C": -67.2, "300 °C": -63.7, "400 °C": -60.4}, "paths": [{"whole_spin": "singlet", "tries": 72, "path": "The lowest found. A lower one may exist.", "stages": [{"no_barrier": "On the potential the free products can fall together into the reactants' complex with no barrier. ωB97X-D3(BJ) single points at 18 places on that approach, from +6 to -151 kJ/mol over those molecules in their lowest spins, show none over 4 kJ/mol, though one between two of them wouldn't show, and that functional and basis tend to bind more than ωB97M-V does."}]}, {"whole_spin": "triplet", "tries": 288, "path": "The lowest found. A lower one may exist.", "stages": [{"saddle_between": "the reactants' complex and an intermediate that of the reacting bonds has only the old H–N and the new Ir–N, by descents in DFT", "imaginary_mode_cm-1": "144i", "enthalpy_over_the_free_reactants_at_298_K_kJ_mol": {"ωB97M-V": -58.0, "PW6B95-D3(BJ)": -51.2, "PBE0-D3(BJ)": -63.4, "r²SCAN-D4": -66.2, "range": "15.0 kJ/mol, 25% of their mean size", "signs": "agree"}, "of_which_zero_point_kJ_mol": 4.0, "entropy_at_298_K_J_mol_K": -182.6, "parting": ["Ir–Cl 3.48 Å, order 0.13", "H–N 1.07 Å, order 0.79"], "forming": ["Ir–N 2.05 Å, order 0.61; summed over that group's 2 donor atoms, 1.19", "H–Cl 1.94 Å, order 0.27"], "other_bonds_between_the_two": ["Cl–H 2.02 Å, order 0.24"], "charge_on_the_first_reactants_atoms_e": -0.47, "spin_on_them": 1.95, "structure_Å": "Ir 0.00 0.00 0.00; Cl 0.83 2.06 0.00; Cl 1.68 -1.27 0.66; Cl -1.65 -0.67 -2.99; N -1.65 -1.21 -0.21; H -2.12 -1.70 0.55; H -1.73 -1.59 -1.19; N -2.01 0.16 -0.35; H -2.22 0.27 -1.39; H -2.69 0.50 0.33"}, {"saddle_between": "an intermediate that of the reacting bonds has only the old H–N and the new Ir–N and the products' complex, by descents in DFT", "imaginary_mode_cm-1": "248i", "enthalpy_over_the_free_reactants_at_298_K_kJ_mol": {"ωB97M-V": -69.4, "PW6B95-D3(BJ)": -63.9, "PBE0-D3(BJ)": -81.0, "r²SCAN-D4": -86.2, "CCSD(T)": -69.8, "range": "22.3 kJ/mol, 30% of their mean size", "signs": "agree"}, "of_which_zero_point_kJ_mol": -2.8, "entropy_at_298_K_J_mol_K": -176.0, "parting": ["Ir–Cl 3.99 Å, order 0.05", "H–N 1.18 Å, order 0.57"], "forming": ["Ir–N 2.03 Å, order 0.66; summed over that group's 2 donor atoms, 1.26", "H–Cl 1.67 Å, order 0.47"], "other_bonds_between_the_two": ["Cl–H 2.19 Å, order 0.17"], "charge_on_the_first_reactants_atoms_e": -0.44, "spin_on_them": 1.95, "structure_Å": "Ir 0.00 0.00 0.00; Cl 1.63 -0.14 1.48; Cl 0.89 0.68 -1.90; Cl -3.58 1.56 0.81; N -1.96 -0.32 -0.39; H -2.26 -1.11 -0.96; H -2.72 0.57 -0.22; N -1.69 -0.68 0.95; H -2.24 -0.02 1.53; H -1.82 -1.66 1.17"}], "lowest_complexes_found": [{"what": "the reactants' complex", "enthalpy_over_the_free_reactants_at_298_K_kJ_mol": {"ωB97M-V": -187.8, "PW6B95-D3(BJ)": -173.5, "PBE0-D3(BJ)": -182.4, "r²SCAN-D4": -183.9, "range": "14.3 kJ/mol, 8% of their mean size", "signs": "agree"}, "entropy_at_298_K_J_mol_K": -167.1, "parting": ["Ir–Cl 2.26 Å, order 0.92", "H–N 1.02 Å, order 0.94"], "forming": ["Ir–N 2.07 Å, order 0.59; summed over that group's 2 donor atoms, 0.68", "H–Cl 2.83 Å, order 0.00"], "charge_on_the_first_reactants_atoms_e": -0.35, "spin_on_them": 1.94}, {"what": "an intermediate that of the reacting bonds has only the old H–N and the new Ir–N", "enthalpy_over_the_free_reactants_at_298_K_kJ_mol": {"ωB97M-V": -63.5, "PBE0-D3(BJ)": -73.9, "r²SCAN-D4": -78.0, "range": "14.5 kJ/mol, 20% of their mean size", "signs": "agree"}, "entropy_at_298_K_J_mol_K": -172.6, "parting": ["Ir–Cl 3.97 Å, order 0.05", "H–N 1.08 Å, order 0.77"], "forming": ["Ir–N 2.04 Å, order 0.62; summed over that group's 2 donor atoms, 1.24", "H–Cl 1.93 Å, order 0.30"], "other_bonds_between_the_two": ["Cl–H 1.93 Å, order 0.29"], "charge_on_the_first_reactants_atoms_e": -0.46, "spin_on_them": 1.95}]}], "rates": {"whole_spin": "singlet", "no_saddle": "The methods enter only by the reaction's free energy, so their agreement says nothing of the rate's error.", "°C": [100, 200, 300, 400], "log10_rate_constant_cm3_per_molecule_and_s": {"hard spheres": [-9.4, -9.3, -9.3, -9.3]}, "ωB97M-V_log10_chance_per_collision": [0.0, 0.0, 0.0, 0.0], "ωB97M-V_limited_at_300_°C_by": "the reactants' meeting, so this is only a ceiling, and the need to line up can make the real rate far lower"}, "doubts": ["An open 5d shell has strong spin–orbit coupling, which is left out, and can move these energies by tens of kJ/mol.", "Some of these results are doubtful; see the notes after them."], "notes_on_the_results": {"doubts": ["A complex didn't converge in PW6B95-D3(BJ).", "The rate is the singlet path's, which the reactants in their lowest spins can reach only by a change of spin. That crossing wasn't calculated, and can make it far slower.", "The triplet path, which the reactants enter with no crossing, gives a log10 rate constant of -10.5 at 300 °C in ωB97M-V, which is what would remain if they never crossed on the way in."]}, "run_times": ["search over shapes, conformers and spins, with the learned potential OrbMol-v2, 4 runs (2 to 8 atoms): 10 to 53 s each on 4 vCPUs (AMD EPYC, Intel Xeon).", "ωB97X-D3(BJ) relaxations and vibrations, and single points in four functionals, in PySCF, 2 runs (4 to 8 atoms): 2,136 to 4,625 s each on 16 vCPUs (AMD EPYC, Intel Xeon).", "ωB97X-D3(BJ) relaxations and vibrations, and single points in four functionals, in PySCF, 2 runs (2 to 6 atoms): 8 to 35 s each on 4 vCPUs (AMD EPYC).", "search for a reaction's path, with the learned potential OrbMol-v2, 3 runs (10 atoms): 182 to 329 s each on 16 vCPUs (AMD EPYC).", "ωB97X-D3(BJ) single points along a path, in PySCF (10 atoms): 328 s on 8 vCPUs (AMD EPYC).", "ωB97X-D3(BJ) saddle search and vibrations, and single points in four functionals, in PySCF, 2 runs (10 atoms): 1,897 to 3,616 s each on 8 vCPUs (AMD EPYC).", "ωB97X-D3(BJ) relaxation of a complex, its vibrations, and single points in four functionals, in PySCF, 2 runs (10 atoms): 1,777 to 1,906 s each on 8 vCPUs (AMD EPYC).", "CCSD(T) in PySCF, with no result as it passed its time limit: 24,004 s on 32 vCPUs (Intel Xeon).", "CCSD(T) in a triple-zeta basis, and MP2 in that and a quadruple-zeta one, in PySCF (10 atoms): 7,518 s on 60 vCPUs (Intel Xeon).", "CCSD(T) in a triple-zeta basis, and MP2 in that and a quadruple-zeta one, in PySCF (10 atoms): 5,100 s on 32 vCPUs (AMD EPYC).", "CCSD(T) in a triple-zeta basis, and MP2 in that and a quadruple-zeta one, in PySCF, 2 runs (4 to 8 atoms): 504 to 628 s each on 8 vCPUs (AMD EPYC).", "CCSD(T) in a triple-zeta basis, and MP2 in that and a quadruple-zeta one, in PySCF, 2 runs (2 to 6 atoms): 4 to 22 s each on 4 vCPUs (AMD EPYC)."]}